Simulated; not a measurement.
{"series": "Wet etching by water, helped by NH₃, with 3 further water molecules: Si(SiH₃)–H, with H or OH on the centre", "what_changes": "the number of OH groups on the centre", "about": "These values are gathered from the members' own records, and the series may have further members that aren't given here. A pair of members is compared in the methods that have both. The methods disagree on it if two put it in opposite orders, each by more than any stated margin, and it's otherwise too close to tell if one is within that margin. Signs are counted likewise. A percentage is null where the mean size is within the margin. Agreement between methods doesn't show that they're right.", "quantities": [{"quantity": "the free-energy barrier at 25 °C, in kJ/mol, as the largest rise from the separate reactants, their complex or an intermediate", "methods_and_checks": ["Each cluster is a free molecule, whose name gives the bond that breaks after a dash, or as atoms 1 and 2 of its SMILES, and one step's rate isn't a film's etch rate. The functionals' values are def2-TZVPD single points by PySCF 2.15.1, in SMD water unless another continuum is named, on B3LYP-D4's structures, which a learned potential proposed, and with B3LYP-D4's vibrations. Any CCSD(T) is Psi4 1.11's DLPNO, with MP2's correction to the basis limit and ωB97M-V's solvation. The separate reactants are the cluster alone, and the etchant with its waters, each at 1 mol/L but for water, which is pure. Every method's barrier is along the path whose top is the lowest found by ωB97M-V, though it may start from a minimum beside that path, and every method's highest free energy is on that same path, which needn't be the lowest by the other methods. These calculations missed their check against measurements. ωB97M-V's barriers are 13 kJ/mol (17%) off on average for molecules in water, and order 49 of 53 clearly different pairs rightly, but its differences are about as far off as the measured ones are large. Against films' etch rates it's 27 kJ/mol (30%) off for Si, Ge and their compounds, and 44 (54%) too low for metals' oxides. It orders only 24 of 35 clear pairs of films rightly, and wrongly makes nitride faster than silica in dilute HF, and Ge slower than Si in H₂O₂.", "Water's own path also runs in such a bath, so a barrier above water's doesn't mean that this etchant slows the step."], "members": [{"member": "SiH₂(SiH₃)–H", "note": "Associative.", "ωB97M-V": 92.4, "PBE0-D3(BJ)": 80.2, "r²SCAN-D4": 73.5, "LC-ωPBE-D3(BJ)": 89.8, "CCSD(T)": 104.1, "ωB97M-V in C-PCM": 92.8}, {"member": "Si(SiH₃)(OH)₂–H", "note": "Associative.", "ωB97M-V": 69.2, "PBE0-D3(BJ)": 57.5, "r²SCAN-D4": 44.9, "LC-ωPBE-D3(BJ)": 69.5, "CCSD(T)": 81.4, "ωB97M-V in C-PCM": 71.2}], "agreement": {"margin": 4.0, "all methods": {"on_each_member's_sign": {"agree": 2, "disagree": 0}, "on_each_pair's_order": {"agree": 1, "disagree": 0}}, "PBE0-D3(BJ) against ωB97M-V": {"on_each_member's_sign": {"agree": 2, "disagree": 0}, "on_each_pair's_order": {"agree": 1, "disagree": 0}, "mean_difference": -12.0, "mean_absolute_difference_as_percent_of_the_mean_size": 14.8, "mean_absolute_difference_in_changes_between_members_as_percent_of_their_mean_size": 2.2}, "r²SCAN-D4 against ωB97M-V": {"on_each_member's_sign": {"agree": 2, "disagree": 0}, "on_each_pair's_order": {"agree": 1, "disagree": 0}, "mean_difference": -21.6, "mean_absolute_difference_as_percent_of_the_mean_size": 26.7, "mean_absolute_difference_in_changes_between_members_as_percent_of_their_mean_size": 23.3}, "LC-ωPBE-D3(BJ) against ωB97M-V": {"on_each_member's_sign": {"agree": 2, "disagree": 0}, "on_each_pair's_order": {"agree": 1, "disagree": 0}, "mean_difference": -1.15, "mean_absolute_difference_as_percent_of_the_mean_size": 1.8, "mean_absolute_difference_in_changes_between_members_as_percent_of_their_mean_size": 12.5}, "CCSD(T) against ωB97M-V": {"on_each_member's_sign": {"agree": 2, "disagree": 0}, "on_each_pair's_order": {"agree": 1, "disagree": 0}, "mean_difference": 11.9, "mean_absolute_difference_as_percent_of_the_mean_size": 14.8, "mean_absolute_difference_in_changes_between_members_as_percent_of_their_mean_size": 2.2}, "ωB97M-V in C-PCM against ωB97M-V": {"on_each_member's_sign": {"agree": 2, "disagree": 0}, "on_each_pair's_order": {"agree": 1, "disagree": 0}, "mean_difference": 1.2, "mean_absolute_difference_as_percent_of_the_mean_size": 1.5, "mean_absolute_difference_in_changes_between_members_as_percent_of_their_mean_size": 6.9}}}, {"quantity": "the path's highest free energy above the separate reactants at 25 °C, in kJ/mol", "methods_and_checks": ["Each cluster is a free molecule, whose name gives the bond that breaks after a dash, or as atoms 1 and 2 of its SMILES, and one step's rate isn't a film's etch rate. The functionals' values are def2-TZVPD single points by PySCF 2.15.1, in SMD water unless another continuum is named, on B3LYP-D4's structures, which a learned potential proposed, and with B3LYP-D4's vibrations. Any CCSD(T) is Psi4 1.11's DLPNO, with MP2's correction to the basis limit and ωB97M-V's solvation. The separate reactants are the cluster alone, and the etchant with its waters, each at 1 mol/L but for water, which is pure. Every method's barrier is along the path whose top is the lowest found by ωB97M-V, though it may start from a minimum beside that path, and every method's highest free energy is on that same path, which needn't be the lowest by the other methods. These calculations missed their check against measurements. ωB97M-V's barriers are 13 kJ/mol (17%) off on average for molecules in water, and order 49 of 53 clearly different pairs rightly, but its differences are about as far off as the measured ones are large. Against films' etch rates it's 27 kJ/mol (30%) off for Si, Ge and their compounds, and 44 (54%) too low for metals' oxides. It orders only 24 of 35 clear pairs of films rightly, and wrongly makes nitride faster than silica in dilute HF, and Ge slower than Si in H₂O₂.", "Water's own path also runs in such a bath, so a barrier above water's doesn't mean that this etchant slows the step."], "members": [{"member": "SiH₂(SiH₃)–H", "ωB97M-V": 92.4, "PBE0-D3(BJ)": 80.2, "r²SCAN-D4": 73.5, "LC-ωPBE-D3(BJ)": 89.8, "CCSD(T)": 104.1, "ωB97M-V in C-PCM": 92.8}, {"member": "Si(SiH₃)(OH)₂–H", "ωB97M-V": 69.2, "PBE0-D3(BJ)": 57.5, "r²SCAN-D4": 44.9, "LC-ωPBE-D3(BJ)": 69.5, "CCSD(T)": 81.4, "ωB97M-V in C-PCM": 71.2}], "agreement": {"margin": 4.0, "all methods": {"on_each_member's_sign": {"agree": 2, "disagree": 0}, "on_each_pair's_order": {"agree": 1, "disagree": 0}}, "PBE0-D3(BJ) against ωB97M-V": {"on_each_member's_sign": {"agree": 2, "disagree": 0}, "on_each_pair's_order": {"agree": 1, "disagree": 0}, "mean_difference": -12.0, "mean_absolute_difference_as_percent_of_the_mean_size": 14.8, "mean_absolute_difference_in_changes_between_members_as_percent_of_their_mean_size": 2.2}, "r²SCAN-D4 against ωB97M-V": {"on_each_member's_sign": {"agree": 2, "disagree": 0}, "on_each_pair's_order": {"agree": 1, "disagree": 0}, "mean_difference": -21.6, "mean_absolute_difference_as_percent_of_the_mean_size": 26.7, "mean_absolute_difference_in_changes_between_members_as_percent_of_their_mean_size": 23.3}, "LC-ωPBE-D3(BJ) against ωB97M-V": {"on_each_member's_sign": {"agree": 2, "disagree": 0}, "on_each_pair's_order": {"agree": 1, "disagree": 0}, "mean_difference": -1.15, "mean_absolute_difference_as_percent_of_the_mean_size": 1.8, "mean_absolute_difference_in_changes_between_members_as_percent_of_their_mean_size": 12.5}, "CCSD(T) against ωB97M-V": {"on_each_member's_sign": {"agree": 2, "disagree": 0}, "on_each_pair's_order": {"agree": 1, "disagree": 0}, "mean_difference": 11.9, "mean_absolute_difference_as_percent_of_the_mean_size": 14.8, "mean_absolute_difference_in_changes_between_members_as_percent_of_their_mean_size": 2.2}, "ωB97M-V in C-PCM against ωB97M-V": {"on_each_member's_sign": {"agree": 2, "disagree": 0}, "on_each_pair's_order": {"agree": 1, "disagree": 0}, "mean_difference": 1.2, "mean_absolute_difference_as_percent_of_the_mean_size": 1.5, "mean_absolute_difference_in_changes_between_members_as_percent_of_their_mean_size": 6.9}}}]}